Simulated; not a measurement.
{"formula": "Ba3InCmS6", "space_group": "R-3c", "property": "orbital make-up of the electronic states", "method": {"name": "r²SCAN+rVV10, with Löwdin's projections of the states", "program": "our DFT code", "known_error": "In our tests on 61 crystals, our DFT code and VASP agreed within 0.05 eV on a centre and 1 point on a share nine times in ten, but another choice of orbitals often changes a share by 10 to 60% of itself, and typically moves a centre by 0.1 eV, or by 0.3 for an early metal's d and 0.7 for a metal's p."}, "notes": ["Our DFT code projects the states on free atoms' orbitals, made orthogonal by Löwdin's method, and our own script averages over energy, so counts and shares are approximate.", "A shell's centre is the mean energy of the middle 80% of its filled states, over all its element's atoms, and its marks are the means around their 10% and 90% points. Its count includes its share of the bonds, so a formally empty shell has one too.", "Energies are from the valence-band top, and states are counted down to −12 eV, or −17 for Ba 5p, In 5s, In 5p, Cm 6d and S 3p. A shell may have gaps between its marks, so its centre is a mean and needn't be a level. Weight in a distant band can pull a mark far out, and the centre too.", "In reality the 5f states of Cm are much changed by spin–orbit coupling and by correlation, which are left out, so their figures are only a rough guide.", "The shares of the highest filled and the lowest empty state are means over any states that are degenerate with them. Those within 0.3 eV can differ, since a flatter band nearby can outweigh that state.", "The rest of the states lies in shells that aren't named, such as most elements' outer s, or in no orbital, as between the atoms. Most metals' empty p shells aren't projected on, so their neighbours' counts and shares take in part of that weight.", "The empty d shell of Ba is projected on for the shares, and not for the counts.", "The d shells of Ba and Cm are wide enough to take in part of the neighbours' states, so their weight in the filled states can be too high.", "These states are calculated without spin–orbit coupling, which would split Ba 5p and In 5p.", "The remaining notes are on the crystal's structure and ground state.", "Nearly all the compounds of Cm from which the hull is built are copies of like elements' compounds, so a missing competing phase is likelier than usual.", "The gap in r²SCAN+rVV10 is typically 20 to 30% too narrow, by our tests.", "r²SCAN+rVV10 can choose the wrong magnetic order, or give one to a crystal that really has none."], "caution": "The crystal's structure or ground state is in some doubt; see the notes after the results.", "values": {"filled_shells": {"Ba 5p": {"electrons_per_atom": 6.0, "centre_eV": -11.85, "lower_mark_eV": -12.6, "upper_mark_eV": -10.7}, "In 5s": {"electrons_per_atom": 0.9, "centre_eV": -6.02, "lower_mark_eV": -12.3, "upper_mark_eV": -4.7}, "In 5p": {"electrons_per_atom": 1.6, "centre_eV": null, "lower_mark_eV": null, "upper_mark_eV": -1.9}, "Cm 6d": {"electrons_per_atom": 1.9, "centre_eV": null, "lower_mark_eV": null, "upper_mark_eV": -0.9}, "Cm 5f": {"electrons_per_atom": 7.2, "centre_eV": -2.01, "lower_mark_eV": -2.4, "upper_mark_eV": -1.1}, "S 3p": {"electrons_per_atom": 5.1, "centre_eV": -1.47, "lower_mark_eV": -3.2, "upper_mark_eV": -0.3}}, "shares_within_0.3_eV_of_the_valence_band_top_percent": {"S 3p": 87, "Cm 5f": 5, "Ba 5d": 3, "Cm 6d": 1, "the rest": 3}, "shares_within_0.3_eV_of_the_conduction_band_bottom_percent": {"Ba 5d": 30, "Cm 5f": 27, "Cm 6d": 13, "In 5s": 12, "S 3p": 9, "the rest": 9}, "shares_of_the_highest_filled_state_percent": {"S 3p": 86, "Cm 5f": 8, "Ba 5d": 3, "Cm 6d": 1, "the rest": 2}, "shares_of_the_lowest_empty_state_percent": {"In 5s": 39, "S 3p": 11, "Ba 5d": 10, "Cm 6d": 6, "Cm 5f": 3, "the rest": 33}}, "structure": {"cell": {"a": 12.116, "c": 13.904}, "sites": [["Ba", "18e", 0.3802, 0, 0.25], ["In", "6b", 0, 0, 0], ["Cm", "6a", 0, 0, 0.25], ["S", "36f", 0.0274, 0.1848, 0.3846]], "relaxed_in": "r²SCAN+rVV10", "starting_structure": "a guess, made by putting other elements into another crystal's structure, with its cell estimated from like compounds, by learned potentials and a fit to DFT's volumes"}, "ground_state": {"method": "r²SCAN+rVV10", "program": "our DFT code", "energy_above_hull_meV_per_atom": 0, "magnetic_order": "antiferromagnetic", "kind_of_order_is_decided_in_this_method": false}, "notes_on_the_results": {"notes": ["Part of In 5p lies far down, among the s bands, which pull its lower mark down to −12.5 eV, and can pull its centre too, which comes out at −6.03 eV, so neither is given as a value.", "Part of Cm 6d lies far down, among the s bands, which pull its lower mark down to −11.5 eV, and can pull its centre too, which comes out at −3.62 eV, so neither is given as a value.", "The highest energy at which Ba 5p holds most of the states is −11.30 eV, with no empty range between that and the next filled states.", "The remaining notes are on the crystal's structure and ground state.", "The magnetic order is undecided, since the lowest states are too close to rank with confidence."]}, "run_times": {"this_property": ["Our DFT code, r²SCAN+rVV10 single point with density of states, 2 runs (22 atoms, 3×3×3 k-mesh, 7×7×7 k-mesh for the density of states, spin-polarised): 4.1 to 4.5 min each on 16 vCPUs (Intel Xeon).", "Of these, the runs added for the analysis of the shells (methods run: r²SCAN+rVV10) used 66 vCPU-minutes.", "Of these, the runs added for the analysis of the band edges (methods run: r²SCAN+rVV10) used 72 vCPU-minutes.", "A calculation may also rest on runs that weren't added for it."]}}